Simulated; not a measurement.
{"property": "structure and energy of a dislocation's core", "host": "InAs", "host_structure": "zinc-blende", "dislocation": "perfect screw dislocation", "burgers_vector": "1/2⟨110⟩, 4.32 Å long", "line": "⟨110⟩", "form": "a bonding from a further search, split or spread over 9 Å", "series": "The perfect screw dislocation by host and by form, and the dislocations of InAs.", "cell": "A periodic cell of 288 atoms, 8.6 Å long along the line, has two straight dislocations of opposite sign. Each lies 21 Å from the nearest other, and the cell was strained to cancel its mean stress, except along the line. They were begun undissociated, and the cell is too small for widely split partials.", "method": "Plane-wave PAW DFT, at 0 K, with no vibrations or spin–orbit coupling. Every run has a cutoff of 330 eV (the middle of its fade, and below the program's default for many elements), with the DFT code's larger frozen core for As, and Gaussian smearing of 0.01 eV. r²SCAN relaxed the structures, at its own lattice. The values in HSE06 and LAK are single points on those, scaled for LAK to its own volume. Each supercell's energy follows the DFT code's search for lower electronic states, magnetic ones included. Forces are under 0.005 eV/Å on a 1×1×2 k-mesh that is shifted by a quarter step. The final energies and bands are on Γ-centred meshes, of 1×1×6 in r²SCAN and LAK, and 1×1×4 in HSE06.", "search": "Classical potentials, fitted to other crystals of this sort or to this one, relaxed 7580 starts from elasticity, some after heating. DFT relaxed 2 of their low or well-known forms. It also relaxed 3 from further searches in this crystal or its relatives, by DFT or with a potential's help. The learned potential PET-MAD then relaxed 320 random leaps from the lowest, and DFT relaxed 1 of its other forms. Only neutral, stoichiometric cells of this period were tried.", "definition": "Energies are for each Å of one dislocation, as the mean of the two. The excess is over the same atoms in the perfect crystal, and depends on this cell. The core's energy is that less the array's anisotropic elastic energy, such that a lone dipole of width d along x has 2 E_core + 2 K ln(d/b). So it depends on the choice of b as the core's radius. The excess volume is the cell's over the crystal's for the same atoms, at the crystal's length along the line. Forms are compared by the core's energy, with r²SCAN's elastic energies in every method.", "known_errors": "This kind of calculation missed its check against measurements. Only 4 of 11 HSE06 level depths were within a factor of 1.5 (median error 61%), and those of partials in CdTe, ZnSe and GaN, which charge each other in these cells, were 680–850% too deep. r²SCAN matched 9 of 11 imaged forms, no better than guessing, missing AlN's edge and GaN's mixed core. Two spacings in CdTe were 1% and 11% too wide. Energies and bond lengths are unchecked. For the lowest forms of 12 partials and Lomer dislocations, a cell with 1.8 times the atoms changed the core's energy by 0.005 eV/Å (2%) on average, and the array's HSE06 gap by 0.05 eV (5%). Split and metallic cores can change several times as much. In 19 random cases, twice as many leaps from another seed found a lower form twice, by up to 0.015 eV/Å (4%), and once missed the first search's, by 0.07 eV/Å (12%). In 58 tests of r²SCAN, PBEsol and RPBE on small cells, these settings gave forces within 0.5% of those at 600 eV with the default cores.", "doubts": ["Some of these results are doubtful; see the notes after them."], "excess_energy_eV_per_ang": {"r²SCAN": 0.589, "HSE06": 0.599, "LAK": 0.635}, "agreement": "They span 0.046 eV/Å, or 8% of their mean size.", "in_r²SCAN": {"core_energy_eV_per_ang": 0.315, "elastic_energy_eV_per_ang": 0.274, "prefactor_K_eV_per_ang": 0.249, "excess_volume_ang3_per_ang": 2.8, "crystal": {"lattice_ang": {"a": 6.11}, "stiffness_GPa": {"C11": 83, "C12": 45, "C44": 38}}}, "forms": {"energy_over_r²SCAN's_lowest_form_eV_per_ang": {"a bonding from a further search, split or spread over 9 Å": {"r²SCAN": 0.0, "HSE06": 0.0, "LAK": 0.0}, "shuffle set, in the middle of a six-membered ring (rings as seen along the line)": {"r²SCAN": 0.008, "HSE06": 0.027, "LAK": 0.016}, "glide set, reconstructed with a double period": {"r²SCAN": 0.014, "HSE06": 0.024, "LAK": 0.009}}, "agreement": "No method puts another form more than 0.005 eV/Å below r²SCAN's lowest."}, "Kohn_Sham_levels": {"about": "In eV above the perfect crystal's valence edge, as the potential at the atoms farthest from the cores places it, and at the mesh's k-points. They include the shifts from the array's strain. Where has_gap is false, bands overlap or are partly filled. bands has up to four filled and four empty ones that reach into the gap (in a magnetic cell each is one spin's), each as its lowest and highest level, its filling, and at its end nearest mid-gap its shares within 2.3 bonds of each core (where an even spread gives 0.13).", "r²SCAN": {"crystal's_gap": 0.08, "highest_filled_level": 0.09, "lowest_empty_level": 0.22, "has_gap": true}, "HSE06": {"crystal's_gap": 0.36, "highest_filled_level": 0.12, "lowest_empty_level": 0.41, "has_gap": true, "bands": [[0.03, 0.1, 1.0, 0.44, 0.39], [0.07, 0.12, 1.0, 0.39, 0.44]]}, "LAK": {"crystal's_gap": 0.26, "highest_filled_level": 0.18, "lowest_empty_level": 0.35, "has_gap": true}}, "structure_in_r²SCAN": {"about": "z is along the line, and y normal to {111}. The atoms nearest to a core are given as element, x, y and z in Å from its middle, and Löwdin charge in e (less the cell's mean). Atoms count as bonded within 1.2 times the crystal's bond, and like ones that share no unlike neighbour within 1.22 times their covalent radii's sum and 1.4 bonds (1.5 if both lack a neighbour).", "cell_ang": [[23.07, -21.17, 2.16], [22.07, 21.17, -2.17], [0.0, 0.0, 8.64]], "one of the two cores": {"period_ang": 8.64, "in_8.64_ang_of_line": {"rings_of_3_4_5_or_7_atoms": {"5": 6}, "atoms_without_their_four_usual_neighbours": {"As bonded to 1 As and 3 In": 2, "In bonded to 3 As and 1 In": 2}}, "shortest_and_longest_bonds_ang": {"In–As": [2.6, 2.77], "As–As": [2.49, 2.49], "In–In": [2.82, 2.82]}, "least_and_greatest_bond_angle_deg": [88, 129], "least_and_greatest_Voronoi_volume_percent_over_the_crystal's": [-4.5, 8.7], "atoms": ["In 0.25 0.32 3.38 0.27", "In 0.32 0.42 8.00 0.28", "As -0.67 -0.54 5.72 -0.28", "As -1.22 -0.48 1.31 -0.28", "As 2.54 -0.78 0.37 -0.13", "As 2.56 -0.79 2.87 -0.13", "As 0.68 2.96 3.35 -0.28", "In -3.03 0.62 5.29 0.13", "As 0.70 3.02 7.70 -0.28", "In -3.29 0.66 2.47 0.13", "In -1.20 -3.14 5.44 0.29", "In -1.31 -3.13 1.12 0.28", "In -0.54 3.94 5.55 0.27", "In -0.59 3.94 1.26 0.28", "As -0.03 -4.09 7.67 -0.27", "As -0.06 -4.12 3.28 -0.27", "In 2.47 -3.31 8.06 0.27", "In 2.46 -3.38 3.48 0.26", "As -3.09 3.15 1.55 -0.28", "As -3.04 3.20 5.86 -0.27", "In 4.78 0.28 4.05 0.29", "In 4.91 0.30 8.62 0.26", "In 3.21 3.76 2.86 0.28", "In 3.24 3.73 7.19 0.28"]}}, "notes_on_the_results": {"doubts": ["In r²SCAN a filled level lies above the crystal's conduction edge. Only the small cell keeps those electrons there, and a lone core would probably give them up.", "A core is split or spread over 9 Å, so its parts lie nearer to the other dislocation than its middle does, and its energy depends on this cell more than a compact one's.", "The lowest form here is split into two 30° partials, side by side. "]}, "run_times": ["r²SCAN relaxations of a clean dipole's atoms and cell, in the DFT code, 3 runs (288 atoms): 651 to 1,642 s each on 60 vCPUs (AMD EPYC, Intel Xeon).", "r²SCAN single point of a clean dipole, with a search for lower electronic states, in the DFT code (288 atoms): 472 s on 60 vCPUs (AMD EPYC).", "HSE06 single point of a clean dipole, with a search for lower electronic states, in the DFT code (288 atoms): 1,371 s on 32 vCPUs (Intel Xeon).", "LAK single point of a clean dipole, with a search for lower electronic states, in the DFT code (288 atoms): 1,039 s on 60 vCPUs (Intel Xeon).", "a search for other forms of the cores, with the learned potential PET-MAD, 2 runs (288 atoms): 456 to 591 s each on 16 vCPUs (AMD EPYC).", "r²SCAN single point of the perfect supercell, with a search for lower electronic states, in the DFT code (288 atoms): 27 s on one H200.", "HSE06 single point of the perfect supercell, with a search for lower electronic states, in the DFT code (288 atoms): 36 s on one H200.", "LAK single point of the perfect supercell, with a search for lower electronic states, in the DFT code (288 atoms): 32 s on one H100.", "r²SCAN relaxations of a clean dipole's atoms and cell, in the DFT code (288 atoms): 45 s on one H200."]}